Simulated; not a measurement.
{"series": "added HF, on α-quartz SiO₂(10-10) with 7.6 vicinal silanols per nm²", "what_changes": "the coverage", "about": "These values are gathered from the members' own records, and the series may have further members that aren't given here. A pair of members is compared in the methods that have both. The methods disagree on it if two put it in opposite orders, each by more than any stated margin, and it's otherwise too close to tell if one is within that margin. Signs are counted likewise. A percentage is null where the mean size is within the margin. Agreement between methods doesn't show that they're right.", "quantities": [{"quantity": "the mean energy of HF(g) → HF(surface, split or whole), in eV", "methods_and_checks": ["r²SCAN+rVV10, on the lowest structures that a search on learned potentials and DFT's relaxations found. A mean or a change counts from the starting surface. RPBE, rev-vdW-DF2 and HSE06 are single points on the r²SCAN+rVV10 structures and lattice, and of those only rev-vdW-DF2 has dispersion. The cell keeps the untreated lattice, so a modified layer can be strained. Energies have no zero-point, thermal or spin–orbit terms, and none is a barrier. These values haven't been checked against measurements."], "members": [{"member": "0.8 per nm², or 1/5 for each (1×1) cell of the unreconstructed face", "note": "The added atoms lie on the surface, and break none of its back bonds. Still whole: 0 of the 1 HF. Formed, and still on the surface: 1 H₂O.", "r²SCAN+rVV10": -0.85, "RPBE": -0.47, "rev-vdW-DF2": -0.73, "HSE06": -0.64}, {"member": "1.5 per nm², or 2/5 for each (1×1) cell of the unreconstructed face", "note": "The added atoms lie on the surface, and break none of its back bonds. Still whole: 0 of the 2 HF. Formed, and still on the surface: 2 H₂O.", "r²SCAN+rVV10": -0.84, "RPBE": -0.4, "rev-vdW-DF2": -0.69, "HSE06": -0.59}, {"member": "3.1 per nm², or 4/5 for each (1×1) cell of the unreconstructed face", "note": "The added atoms lie on the surface, and break none of its back bonds. Still whole: 0 of the 4 HF. Formed, and still on the surface: 4 H₂O.", "r²SCAN+rVV10": -0.86, "RPBE": -0.49, "rev-vdW-DF2": -0.74, "HSE06": -0.66}, {"member": "4.6 per nm², or 6/5 for each (1×1) cell of the unreconstructed face", "note": "The added atoms lie on the surface, and break none of its back bonds. Still whole: 1 of the 6 HF. Formed, and still on the surface: 3 H₂O and 1 H₃O⁺.", "r²SCAN+rVV10": -0.85, "RPBE": -0.55, "rev-vdW-DF2": -0.77, "HSE06": -0.7}, {"member": "6.1 per nm², or 8/5 for each (1×1) cell of the unreconstructed face", "note": "The added atoms lie on the surface, and break none of its back bonds. Still whole: 0 of the 8 HF. Formed, and still on the surface: 4 H₂O and 2 H₃O⁺.", "r²SCAN+rVV10": -0.84, "RPBE": -0.53, "rev-vdW-DF2": -0.75, "HSE06": -0.67}], "agreement": {"margin": 0.03, "all methods": {"on_each_member's_sign": {"agree": 5, "disagree": 0}, "on_each_pair's_order": {"agree": 0, "disagree": 0, "too_close_to_tell": 10}}, "RPBE against r²SCAN+rVV10": {"on_each_member's_sign": {"agree": 5, "disagree": 0}, "on_each_pair's_order": {"agree": 0, "disagree": 0, "too_close_to_tell": 10}, "mean_difference": 0.36, "mean_absolute_difference_as_percent_of_the_mean_size": 42.5, "mean_absolute_difference_in_changes_between_members_as_percent_of_their_mean_size": null}, "rev-vdW-DF2 against r²SCAN+rVV10": {"on_each_member's_sign": {"agree": 5, "disagree": 0}, "on_each_pair's_order": {"agree": 0, "disagree": 0, "too_close_to_tell": 10}, "mean_difference": 0.112, "mean_absolute_difference_as_percent_of_the_mean_size": 13.2, "mean_absolute_difference_in_changes_between_members_as_percent_of_their_mean_size": null}, "HSE06 against r²SCAN+rVV10": {"on_each_member's_sign": {"agree": 5, "disagree": 0}, "on_each_pair's_order": {"agree": 0, "disagree": 0, "too_close_to_tell": 10}, "mean_difference": 0.196, "mean_absolute_difference_as_percent_of_the_mean_size": 23.1, "mean_absolute_difference_in_changes_between_members_as_percent_of_their_mean_size": null}}}, {"quantity": "the rise of the vacuum level over the slab's inside, in eV", "methods_and_checks": ["r²SCAN+rVV10, on the lowest structures that a search on learned potentials and DFT's relaxations found. A mean or a change counts from the starting surface. RPBE, rev-vdW-DF2 and HSE06 are single points on the r²SCAN+rVV10 structures and lattice, and of those only rev-vdW-DF2 has dispersion. The cell keeps the untreated lattice, so a modified layer can be strained. Energies have no zero-point, thermal or spin–orbit terms, and none is a barrier. These values haven't been checked against measurements."], "members": [{"member": "0.8 per nm², or 1/5 for each (1×1) cell of the unreconstructed face", "r²SCAN+rVV10": 0.0, "RPBE": 0.0, "rev-vdW-DF2": 0.0, "HSE06": 0.01}, {"member": "1.5 per nm², or 2/5 for each (1×1) cell of the unreconstructed face", "r²SCAN+rVV10": 0.03, "RPBE": 0.05, "rev-vdW-DF2": 0.04, "HSE06": 0.05}, {"member": "3.1 per nm², or 4/5 for each (1×1) cell of the unreconstructed face", "r²SCAN+rVV10": -0.33, "RPBE": -0.31, "rev-vdW-DF2": -0.33, "HSE06": -0.32}, {"member": "4.6 per nm², or 6/5 for each (1×1) cell of the unreconstructed face", "r²SCAN+rVV10": 0.23, "RPBE": 0.22, "rev-vdW-DF2": 0.22, "HSE06": 0.25}, {"member": "6.1 per nm², or 8/5 for each (1×1) cell of the unreconstructed face", "r²SCAN+rVV10": 0.2, "RPBE": 0.2, "rev-vdW-DF2": 0.19, "HSE06": 0.23}], "agreement": {"margin": 0.03, "all methods": {"on_each_member's_sign": {"agree": 3, "disagree": 0, "too_close_to_tell": 2}, "on_each_pair's_order": {"agree": 8, "disagree": 0, "too_close_to_tell": 2}}, "RPBE against r²SCAN+rVV10": {"on_each_member's_sign": {"agree": 3, "disagree": 0, "too_close_to_tell": 2}, "on_each_pair's_order": {"agree": 8, "disagree": 0, "too_close_to_tell": 2}, "mean_difference": 0.006, "mean_absolute_difference_as_percent_of_the_mean_size": 6.3, "mean_absolute_difference_in_changes_between_members_as_percent_of_their_mean_size": 6.1}, "rev-vdW-DF2 against r²SCAN+rVV10": {"on_each_member's_sign": {"agree": 3, "disagree": 0, "too_close_to_tell": 2}, "on_each_pair's_order": {"agree": 8, "disagree": 0, "too_close_to_tell": 2}, "mean_difference": -0.002, "mean_absolute_difference_as_percent_of_the_mean_size": 3.8, "mean_absolute_difference_in_changes_between_members_as_percent_of_their_mean_size": 3.8}, "HSE06 against r²SCAN+rVV10": {"on_each_member's_sign": {"agree": 3, "disagree": 0, "too_close_to_tell": 2}, "on_each_pair's_order": {"agree": 8, "disagree": 0, "too_close_to_tell": 2}, "mean_difference": 0.018, "mean_absolute_difference_as_percent_of_the_mean_size": 11.4, "mean_absolute_difference_in_changes_between_members_as_percent_of_their_mean_size": 3.8}}}, {"quantity": "the energy to take off H₂O(g), in eV", "methods_and_checks": ["r²SCAN+rVV10. Each value is one local removal from the lowest structure that a search found, with ligands from within 5 Å. What stays behind was only relaxed, so a value is an upper bound, and can jump by several eV between members with the atom that was within reach and how well its hole heals. All the methods share those structures, so their agreement doesn't make such a jump a trend in etching. None has been checked against a measurement. RPBE, rev-vdW-DF2 and HSE06 are single points on the r²SCAN+rVV10 structures and lattice, and of those only rev-vdW-DF2 has dispersion. The cell keeps the untreated lattice, so a modified layer can be strained. Energies have no zero-point, thermal or spin–orbit terms, and none is a barrier."], "members": [{"member": "0.8 per nm², or 1/5 for each (1×1) cell of the unreconstructed face", "note": "Bonds cut: none. It had 2 of its 2 ligands already.", "r²SCAN+rVV10": 0.67, "RPBE": 0.25, "rev-vdW-DF2": 0.61, "HSE06": 0.47}, {"member": "1.5 per nm², or 2/5 for each (1×1) cell of the unreconstructed face", "note": "Bonds cut: none. It had 2 of its 2 ligands already.", "r²SCAN+rVV10": 0.65, "RPBE": 0.17, "rev-vdW-DF2": 0.56, "HSE06": 0.4}, {"member": "3.1 per nm², or 4/5 for each (1×1) cell of the unreconstructed face", "note": "Bonds cut: none. It had 2 of its 2 ligands already.", "r²SCAN+rVV10": 0.64, "RPBE": 0.09, "rev-vdW-DF2": 0.53, "HSE06": 0.38}, {"member": "4.6 per nm², or 6/5 for each (1×1) cell of the unreconstructed face", "note": "Bonds cut: none. It had 2 of its 2 ligands already.", "r²SCAN+rVV10": 0.48, "RPBE": 0.48, "rev-vdW-DF2": 0.51, "HSE06": 0.5}, {"member": "6.1 per nm², or 8/5 for each (1×1) cell of the unreconstructed face", "note": "Bonds cut: none. It had 2 of its 2 ligands already.", "r²SCAN+rVV10": 0.76, "RPBE": 0.36, "rev-vdW-DF2": 0.68, "HSE06": 0.55}], "agreement": {"margin": 0.03, "all methods": {"on_each_member's_sign": {"agree": 5, "disagree": 0}, "on_each_pair's_order": {"agree": 3, "disagree": 4, "too_close_to_tell": 3}}, "RPBE against r²SCAN+rVV10": {"on_each_member's_sign": {"agree": 5, "disagree": 0}, "on_each_pair's_order": {"agree": 3, "disagree": 4, "too_close_to_tell": 3}, "mean_difference": -0.37, "mean_absolute_difference_as_percent_of_the_mean_size": 57.8, "mean_absolute_difference_in_changes_between_members_as_percent_of_their_mean_size": 200.0}, "rev-vdW-DF2 against r²SCAN+rVV10": {"on_each_member's_sign": {"agree": 5, "disagree": 0}, "on_each_pair's_order": {"agree": 6, "disagree": 0, "too_close_to_tell": 4}, "mean_difference": -0.062, "mean_absolute_difference_as_percent_of_the_mean_size": 11.6, "mean_absolute_difference_in_changes_between_members_as_percent_of_their_mean_size": 52.5}, "HSE06 against r²SCAN+rVV10": {"on_each_member's_sign": {"agree": 5, "disagree": 0}, "on_each_pair's_order": {"agree": 4, "disagree": 2, "too_close_to_tell": 4}, "mean_difference": -0.18, "mean_absolute_difference_as_percent_of_the_mean_size": 29.4, "mean_absolute_difference_in_changes_between_members_as_percent_of_their_mean_size": 103.4}}}, {"quantity": "the mean energy of HF(g) → HF(surface, split or whole), with the RPA, in eV", "methods_and_checks": ["r²SCAN+rVV10, as for the other mean energy. The RPA is exact exchange and the random-phase approximation's correlation on PBEsol's orbitals, in the DFT code, as single points without spin on the r²SCAN+rVV10 structures, and rSE adds renormalised single excitations. The slabs have one shifted k-point, or 2×2 where that needed a large correction, and 10 Å or more of vacuum, and the response a cutoff of 200 eV, with the DFT code's own corrections for the mesh and that cutoff. A 2×2 mesh moved three such energies by at most 2%, and six with large corrections by 1 to 22% (about 0.02 eV at most). 400 eV moved three on Si(100) by about 1%. These values haven't been checked against measurements."], "members": [{"member": "0.8 per nm², or 1/5 for each (1×1) cell of the unreconstructed face", "r²SCAN+rVV10": -0.85, "RPA": -0.71, "RPA+rSE": -0.82}, {"member": "1.5 per nm², or 2/5 for each (1×1) cell of the unreconstructed face", "r²SCAN+rVV10": -0.84, "RPA": -0.7, "RPA+rSE": -0.82}, {"member": "3.1 per nm², or 4/5 for each (1×1) cell of the unreconstructed face", "r²SCAN+rVV10": -0.86, "RPA": -0.71, "RPA+rSE": -0.82}, {"member": "4.6 per nm², or 6/5 for each (1×1) cell of the unreconstructed face", "r²SCAN+rVV10": -0.85, "RPA": -0.69, "RPA+rSE": -0.8}, {"member": "6.1 per nm², or 8/5 for each (1×1) cell of the unreconstructed face", "r²SCAN+rVV10": -0.84, "RPA": -0.67, "RPA+rSE": -0.8}], "agreement": {"margin": 0.03, "all methods": {"on_each_member's_sign": {"agree": 5, "disagree": 0}, "on_each_pair's_order": {"agree": 0, "disagree": 0, "too_close_to_tell": 10}}, "RPA against r²SCAN+rVV10": {"on_each_member's_sign": {"agree": 5, "disagree": 0}, "on_each_pair's_order": {"agree": 0, "disagree": 0, "too_close_to_tell": 10}, "mean_difference": 0.152, "mean_absolute_difference_as_percent_of_the_mean_size": 17.9, "mean_absolute_difference_in_changes_between_members_as_percent_of_their_mean_size": null}, "RPA+rSE against r²SCAN+rVV10": {"on_each_member's_sign": {"agree": 5, "disagree": 0}, "on_each_pair's_order": {"agree": 0, "disagree": 0, "too_close_to_tell": 10}, "mean_difference": 0.036, "mean_absolute_difference_as_percent_of_the_mean_size": 4.2, "mean_absolute_difference_in_changes_between_members_as_percent_of_their_mean_size": null}}}, {"quantity": "the energy to take off SiF₄(g), in eV", "methods_and_checks": ["r²SCAN+rVV10. Each value is one local removal from the lowest structure that a search found, with ligands from within 5 Å. What stays behind was only relaxed, so a value is an upper bound, and can jump by several eV between members with the atom that was within reach and how well its hole heals. All the methods share those structures, so their agreement doesn't make such a jump a trend in etching. None has been checked against a measurement. RPBE, rev-vdW-DF2 and HSE06 are single points on the r²SCAN+rVV10 structures and lattice, and of those only rev-vdW-DF2 has dispersion. The cell keeps the untreated lattice, so a modified layer can be strained. Energies have no zero-point, thermal or spin–orbit terms, and none is a barrier."], "members": [{"member": "4.6 per nm², or 6/5 for each (1×1) cell of the unreconstructed face", "note": "Bonds cut: 3 Si–O and 3 Si–F. It had 1 of its 4 ligands, and took 3 from other atoms.", "r²SCAN+rVV10": 2.93, "RPBE": 2.37, "rev-vdW-DF2": 2.77, "HSE06": 2.58}, {"member": "6.1 per nm², or 8/5 for each (1×1) cell of the unreconstructed face", "note": "Bonds cut: 3 Si–O, 1 F–H and 2 Si–F. It had 1 of its 4 ligands, and took 3 from other atoms.", "r²SCAN+rVV10": 2.69, "RPBE": 1.37, "rev-vdW-DF2": 2.44, "HSE06": 2.07}], "agreement": {"margin": 0.03, "all methods": {"on_each_member's_sign": {"agree": 2, "disagree": 0}, "on_each_pair's_order": {"agree": 1, "disagree": 0}}, "RPBE against r²SCAN+rVV10": {"on_each_member's_sign": {"agree": 2, "disagree": 0}, "on_each_pair's_order": {"agree": 1, "disagree": 0}, "mean_difference": -0.94, "mean_absolute_difference_as_percent_of_the_mean_size": 33.5, "mean_absolute_difference_in_changes_between_members_as_percent_of_their_mean_size": 316.7}, "rev-vdW-DF2 against r²SCAN+rVV10": {"on_each_member's_sign": {"agree": 2, "disagree": 0}, "on_each_pair's_order": {"agree": 1, "disagree": 0}, "mean_difference": -0.205, "mean_absolute_difference_as_percent_of_the_mean_size": 7.3, "mean_absolute_difference_in_changes_between_members_as_percent_of_their_mean_size": 37.5}, "HSE06 against r²SCAN+rVV10": {"on_each_member's_sign": {"agree": 2, "disagree": 0}, "on_each_pair's_order": {"agree": 1, "disagree": 0}, "mean_difference": -0.485, "mean_absolute_difference_as_percent_of_the_mean_size": 17.3, "mean_absolute_difference_in_changes_between_members_as_percent_of_their_mean_size": 112.5}}}]}